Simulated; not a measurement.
{"series": "Pairs of Ge on a site of Al with a defect on a site of Al in wurtzite AlN, at the charge 0", "what_changes": "the partner", "about": "These values are gathered from the members' own records, and the series may have further members that aren't given here. A pair of members is compared in the methods that have both. The methods disagree on it if two put it in opposite orders, each by more than any stated margin, and it's otherwise too close to tell if one is within that margin. Signs are counted likewise. A percentage is null where the mean size is within the margin. Agreement between methods doesn't show that they're right.", "quantities": [{"quantity": "the relaxation volume, in Å³", "methods_and_checks": ["Plane-wave PAW DFT, from supercells' stresses, with each method on its own lattice. Against measurements, and as a share of their mean size, HSE06 missed the volumes of 12 dopants in Si, Ge, GaAs and diamond by 20% on average, the pressure shifts of 16 levels in Si, Ge, GaAs and InP by 19%, and the traceless dipoles of 6 defects in Si and diamond by 26%, with every clear sign right. Most of those levels' shifts are largely the band's own. No other host was checked, and so no oxide or nitride."], "members": [{"member": "Be on a site of Al", "HSE06": -4.0, "DD-r²SCAN": -4.0, "r²SCAN": -3.9}, {"member": "Ca on a site of Al", "HSE06": 12.7, "DD-r²SCAN": 12.6, "r²SCAN": 12.8}, {"member": "Ge on a site of Al", "HSE06": 8.9, "DD-r²SCAN": 8.7, "r²SCAN": 9.2}, {"member": "Hf on a site of Al", "HSE06": 14.5, "DD-r²SCAN": 14.4, "r²SCAN": 14.6}, {"member": "Li on a site of Al", "HSE06": 3.6, "DD-r²SCAN": 3.5, "r²SCAN": 3.4}, {"member": "Mg on a site of Al", "HSE06": 5.1, "DD-r²SCAN": 4.9, "r²SCAN": 5.1, "HSEsol": 4.8}, {"member": "Si on a site of Al", "HSE06": 4.9, "DD-r²SCAN": 4.8, "r²SCAN": 5.2}, {"member": "Zn on a site of Al", "HSE06": 4.3, "DD-r²SCAN": 4.0, "r²SCAN": 4.1}, {"member": "Zr on a site of Al", "HSE06": 14.9, "DD-r²SCAN": 14.9, "r²SCAN": 15.3}, {"member": "a vacancy of Al", "HSE06": 3.9, "DD-r²SCAN": 3.8, "r²SCAN": 3.6}], "agreement": {"margin": 0.7, "all methods": {"on_each_member's_sign": {"agree": 10, "disagree": 0}, "on_each_pair's_order": {"agree": 39, "disagree": 0, "too_close_to_tell": 6}}, "DD-r²SCAN against HSE06": {"on_each_member's_sign": {"agree": 10, "disagree": 0}, "on_each_pair's_order": {"agree": 39, "disagree": 0, "too_close_to_tell": 6}, "mean_difference": -0.12, "mean_absolute_difference_as_percent_of_the_mean_size": 1.6, "mean_absolute_difference_in_changes_between_members_as_percent_of_their_mean_size": 1.5}, "r²SCAN against HSE06": {"on_each_member's_sign": {"agree": 10, "disagree": 0}, "on_each_pair's_order": {"agree": 39, "disagree": 0, "too_close_to_tell": 6}, "mean_difference": 0.06, "mean_absolute_difference_as_percent_of_the_mean_size": 2.6, "mean_absolute_difference_in_changes_between_members_as_percent_of_their_mean_size": 4.1}}}]}